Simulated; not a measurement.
{"property": "nucleation of a metal on a surface: a small cluster, flat against heaped", "metal": "Mn", "atoms": 4, "substrate": "α-cristobalite SiO₂(101) with 4.9 single silanols per nm²", "series": ["Mn clusters on α-cristobalite SiO₂(101) with 4.9 single silanols per nm², by the number of atoms", "Clusters of 4 atoms on α-cristobalite SiO₂(101) with 4.9 single silanols per nm², by the metal", "Clusters of 4 Mn atoms, by the substrate"], "slab": "The slab was cut from the bulk crystal, with two sheets of tetrahedra. Its lowest layers are held at the bulk's places, and their cut bonds are capped with H. Its top was annealed with the learned potential PET-MAD-S 1.6, and r²SCAN+rVV10 then chose among several forms. Its cell has 112 atoms.", "method": "Plane-wave PAW DFT, with a dipole correction, a 2×2 k-mesh and 0.03 eV of Gaussian smearing, from which the energies are extrapolated to none. r²SCAN+rVV10 (cutoff 570 eV) chose the structures. PBEsol (510 eV) and rev-vdW-DF2 (510 eV) relaxed those again wherever they give a value, with no wider search. All are on r²SCAN+rVV10's lattice. HSE06+D3(BJ) (510 eV) gives single points on r²SCAN+rVV10's structures. In the DFT code each final energy had a search for lower electronic states with collinear spins, which doesn't try every magnetic order. There is no spin–orbit, zero-point or thermal term, and no vibrations were calculated. The free atom is in each method's lowest state, which needn't be the real atom's.", "search": "The learned potentials PET-MAD-S v1.6.0 and PET-OMat-S v1.0.0 (with D3) and a third one relaxed 470 random, grown and altered starts, and any that split or came within 4.3 Å of its periodic image was dropped. r²SCAN+rVV10 at 450 eV on a 1×1 k-mesh shifted off Γ began to relax 24 of their low structures, and went on with 9, of which 5 had the full settings. A potential also chose some of the relaxations' steps, but every structure here ends on DFT's own forces (at most 0.06 eV/Å, or 0.08 in the other relaxed methods).", "definitions": "A cluster is heaped if an atom sits on top of others, or stands over 1.2 Å above one and clearly further from the slab, so an upright one counts. Any other is called flat, and can be tilted, puckered or even three-dimensional. Either may be a saddle. One under which a bond of the slab has parted counts apart, as reacted. Reactions, alloying and defects weren't searched for. But for their difference, the energies are of the lower of flat and heaped, and a positive binding is a gain.", "known_errors": "This method missed our own marks against measurements. In r²SCAN+rVV10, dimers' binding on metals had a median error of 47% (0.09 eV; always guessing the measured median gives 34%), too strong in 6 of 14, with the right sign in 10 of 11 changes over 0.1 eV. Lone atoms' binding, nearly all on metals, had a median error of 26% (0.53 eV; always guessing the measured median gives 15%), too strong in 21 of 26, with the right sign in 48 of 62 changes over 0.1 eV. Whether the flat cluster of six is the lower gave the observed wetting in 50 of 59 pairs, and wrongly said 'wets' in 9 and 'does not wet' in 0, while guessing that metals alone are wetted gets 50. No nitride, silica or passivated face was among these. A search of twice the effort from another seed, on 25 random pairs of this sort, ended over 0.1 eV lower for 8 of 129 structures and as much higher for 1 (by at most 1.2 eV, or 11% of that one's binding against free atoms). It found 6 forms that the first hadn't, and missed 3. With a denser mesh (and a metal one layer thicker) or a wider sheet, the binding per atom of 12 clusters of four against free atoms moved by at most 0.09 eV (2%). Heaped less flat moved by at most 0.11 eV (10% of its mean size), but for one case whose new search missed the lowest heap, by 2.0 eV.", "doubts": ["Some of these results are doubtful; see the notes after them."], "energies_eV": {"heaped less flat, for the whole cluster (positive if flat is lower)": {"r²SCAN+rVV10": -0.85, "PBEsol": -0.45, "rev-vdW-DF2": -0.3, "HSE06+D3(BJ)": -0.89}, "binding per atom, against lone adatoms": {"r²SCAN+rVV10": 0.87, "PBEsol": 1.12, "rev-vdW-DF2": 0.91, "HSE06+D3(BJ)": 0.51}, "binding of the last atom, against a lone adatom": {"r²SCAN+rVV10": 1.76, "PBEsol": 2.2, "rev-vdW-DF2": 2.02}, "binding per atom, against free atoms": {"r²SCAN+rVV10": 1.3, "PBEsol": 1.61, "rev-vdW-DF2": 1.29, "HSE06+D3(BJ)": 0.98}, "binding against two clusters, of 2 and 2 atoms": {"r²SCAN+rVV10": 2.38, "PBEsol": 3.14, "rev-vdW-DF2": 2.55, "HSE06+D3(BJ)": 2.3}}, "agreement_on_the_sign": {"heaped less flat, for the whole cluster (positive if flat is lower)": "all 4 methods agree", "binding per atom, against lone adatoms": "all 4 methods agree"}, "changes_of_form": ["The methods' values for the flat cluster are of unlike magnetic states, whose atoms' moments sum to 19.6 μB in r²SCAN+rVV10, 8.0 μB in PBEsol, 8.0 μB in rev-vdW-DF2 and 9.9 μB in HSE06+D3(BJ).", "The methods' values for the heaped cluster are of unlike magnetic states, whose atoms' moments sum to 19.8 μB in r²SCAN+rVV10, 9.9 μB in PBEsol, 9.9 μB in rev-vdW-DF2 and 19.8 μB in HSE06+D3(BJ)."], "reacted_over_the_lowest_intact_in_r²SCAN+rVV10_eV": -1.9, "structures_in_r²SCAN+rVV10": {"surface_cell_ang": [[12.86, 0.0], [-2.05, 12.69]], "flat": {"shape": "planar", "raised_atoms": 0, "distances_between_neighbours_ang": [2.6, 2.71, 2.73, 2.78, 2.82], "each_atom's_nearest_in_the_slab_ang": ["H 2.67", "O 3.52", "O 2.28", "O 2.30"], "heights_over_the_clean_slab's_highest_atom_but_H_ang": [1.43, 1.96, 1.83, 1.73], "largest_move_of_a_slab_atom_but_H_ang": 0.23, "bader_charge_e": 0.24, "atoms'_Hirshfeld_moments_muB": [4.6, 4.8, 5.1, 5.2], "moment_of_the_cell_muB": 20.0, "highest_filled_and_lowest_empty_level_on_the_mesh_from_the_vacuum_eV": [-3.65, -3.03], "binding_within_the_cluster_lifted_off_and_frozen_eV": 3.37, "binding_of_that_frozen_cluster_to_the_slab_eV": 1.0, "distance_to_its_periodic_image_ang": 9.2, "atoms_from_its_middle_ang": ["Mn -1.12 0.49 -0.31", "Mn 1.22 -0.52 0.23", "Mn -1.05 -2.20 0.09", "Mn 0.95 2.24 -0.01"], "nearest_slab_atoms_ang": ["O -0.20 -3.38 -1.67", "O 1.95 2.66 -2.03", "H -3.43 -0.55 -1.14", "H 2.90 2.76 -1.83", "H -0.24 -4.34 -1.66", "O -2.46 1.52 -3.04", "O -4.13 -0.10 -1.66"]}, "heaped": {"shape": "three-dimensional", "raised_atoms": 3, "distances_between_neighbours_ang": [2.69, 2.7, 2.72, 2.78, 2.79, 2.83], "each_atom's_nearest_in_the_slab_ang": ["O 2.28, O 2.38, H 2.62", "H 2.69", "H 2.83", "O 4.19"], "heights_over_the_clean_slab's_highest_atom_but_H_ang": [0.93, 2.92, 2.16, 3.6], "largest_move_of_a_slab_atom_but_H_ang": 0.28, "bader_charge_e": 0.25, "atoms'_Hirshfeld_moments_muB": [4.6, 5.0, 5.0, 5.1], "moment_of_the_cell_muB": 20.0, "highest_filled_and_lowest_empty_level_on_the_mesh_from_the_vacuum_eV": [-4.0, -3.22], "binding_within_the_cluster_lifted_off_and_frozen_eV": 4.26, "binding_of_that_frozen_cluster_to_the_slab_eV": 0.96, "distance_to_its_periodic_image_ang": 10.5, "atoms_from_its_middle_ang": ["Mn 0.93 0.02 -1.47", "Mn -0.38 1.54 0.52", "Mn -1.43 -0.82 -0.24", "Mn 0.88 -0.74 1.20"], "nearest_slab_atoms_ang": ["O 2.26 -1.35 -2.71", "O 1.97 1.96 -2.37", "H 1.84 2.47 -1.56", "H -1.36 1.41 -1.98", "H 3.18 -1.33 -2.41", "O -0.89 -0.22 -4.24"]}, "reacted": {"shape": "three-dimensional", "distances_between_neighbours_ang": [2.5, 2.59, 2.6, 2.64, 2.65, 2.74], "each_atom's_nearest_in_the_slab_ang": ["H 1.86, O 2.17", "H 3.38", "H 1.78, O 2.16", "O 1.87"], "heights_over_the_clean_slab's_highest_atom_but_H_ang": [1.53, 3.66, 1.32, 1.75], "slab_bonds_parted": {"H–O": 1}, "largest_move_of_a_slab_atom_but_H_ang": 0.46, "bader_charge_e": 1.35, "atoms'_Hirshfeld_moments_muB": [4.4, -4.6, -4.1, 4.3], "moment_of_the_cell_muB": 0.0, "highest_filled_and_lowest_empty_level_on_the_mesh_from_the_vacuum_eV": [-3.53, -2.46], "distance_to_its_periodic_image_ang": 10.4, "atoms_from_its_middle_ang": ["Mn -1.51 0.26 -0.54", "Mn -0.01 -0.23 1.60", "Mn 0.47 -1.26 -0.74", "Mn 1.05 1.23 -0.32"], "nearest_slab_atoms_ang": ["H -1.20 -1.39 -1.34", "O 1.59 2.08 -1.89", "O 1.89 -1.94 -2.23", "O -2.16 1.37 -2.28", "H -1.91 2.30 -2.12", "H 2.82 -1.73 -2.01"]}}, "states_in_HSE06+D3(BJ)": {"flat": {"moment_of_the_cell_muB": 10.0, "highest_filled_and_lowest_empty_level_on_the_mesh_from_the_vacuum_eV": [-3.62, -2.71]}, "heaped": {"moment_of_the_cell_muB": 20.0, "highest_filled_and_lowest_empty_level_on_the_mesh_from_the_vacuum_eV": [-4.11, -2.74]}, "clean slab": {"band_edges_from_the_vacuum_on_a_2x2_mesh_through_Gamma_eV": [-9.17, -1.4]}, "D3's_part_of_heaped_less_flat_which_can_jump_with_coordination_eV": 0.15}, "lone_adatom": {"binding_against_the_free_atom_eV": {"r²SCAN+rVV10": 0.44, "PBEsol": 0.48, "rev-vdW-DF2": 0.38, "HSE06+D3(BJ)": 0.46}, "in_r²SCAN+rVV10": {"each_atom's_nearest_in_the_slab_ang": ["O 2.22"], "heights_over_the_clean_slab's_highest_atom_but_H_ang": [1.22], "largest_move_of_a_slab_atom_but_H_ang": 0.44, "bader_charge_e": 0.21, "atoms'_Hirshfeld_moments_muB": [5.0], "moment_of_the_cell_muB": 5.0, "highest_filled_and_lowest_empty_level_on_the_mesh_from_the_vacuum_eV": [-4.33, -2.53]}}, "free_atom's_unpaired_electrons": {"r²SCAN+rVV10": 5.0, "PBEsol": 5.0, "rev-vdW-DF2": 5.0, "HSE06+D3(BJ)": 5.0}, "clean_slab_in_r²SCAN+rVV10": {"band_edges_from_the_vacuum_on_a_2x2_mesh_through_Gamma_eV": [-8.31, -1.59]}, "other_runs": "Those of the lone adatom, the clean slab and the other references are in this pair's record of two atoms, and each smaller cluster's in its own.", "notes_on_the_results": {"doubts": ["With 3 and 4 Mn a reacted structure lies lower in r²SCAN+rVV10, so the intact ones that the energies use are only metastable.", "The program questioned the state or energy of the lone adatom in HSE06+D3(BJ) (dispersion_reference_change), the flat cluster in PBEsol (unconfirmed_state) and the flat cluster in HSE06+D3(BJ) (lost_charge_order)."]}, "run_times": ["relaxations with a learned potential, and not DFT, 5 runs (116 atoms): 1 to 28 s each on one shared H100.", "search for a cluster's structures on the learned potential PET-MAD-S v1.6.0 (116 atoms): 1,268 s on 8 vCPUs (AMD EPYC).", "search for a cluster's structures on the learned potential PET-OMat-S v1.0.0 (116 atoms): 1,302 s on 8 vCPUs (AMD EPYC).", "r²SCAN+rVV10 points of a first look at a cluster, in the DFT code, 6 runs (116 atoms): 292 to 1,295 s each on 8 vCPUs (AMD EPYC 9755, Intel Xeon).", "r²SCAN+rVV10 points of a first look at a cluster (first steps chosen on PET-MAD-S v1.6.0, corrected to them), in the DFT code, 6 runs (116 atoms): 411 to 1,037 s each on 8 vCPUs (AMD EPYC, AMD EPYC 9755, Intel Xeon).", "r²SCAN+rVV10 points of a first look at a cluster (first steps chosen on PET-OMat-S v1.0.0, corrected to them), in the DFT code, 12 runs (116 atoms): 234 to 1,151 s each on 8 vCPUs (AMD EPYC, AMD EPYC 9755, Intel Xeon).", "r²SCAN+rVV10 points that relax a cluster, in the DFT code, 6 runs (116 atoms): 144 to 537 s each on 8 vCPUs (AMD EPYC, Intel Xeon).", "r²SCAN+rVV10 points that relax a cluster (first steps chosen on PET-OMat-S v1.0.0, corrected to them), in the DFT code, 2 runs (116 atoms): 749 to 787 s each on 8 vCPUs (AMD EPYC, Intel Xeon).", "r²SCAN+rVV10 points that relax a cluster (first steps chosen on PET-MAD-S v1.6.0, corrected to them), in the DFT code (116 atoms): 594 s on 8 vCPUs (AMD EPYC).", "r²SCAN+rVV10 points that relax a cluster, with the search for lower states, in the DFT code, 4 runs (116 atoms): 269 to 1,295 s each on 16 vCPUs (AMD EPYC, Intel Xeon).", "r²SCAN+rVV10 points that relax a cluster, with the search for lower states (first steps chosen on PET-MAD-S v1.6.0, corrected to them), in the DFT code (116 atoms): 996 s on 16 vCPUs (AMD EPYC 9755).", "PBEsol points that relax a cluster, with the search for lower states, in the DFT code, 2 runs (116 atoms): 715 to 1,460 s each on 16 vCPUs (AMD EPYC).", "rev-vdW-DF2 points that relax a cluster, with the search for lower states, in the DFT code, 2 runs (116 atoms): 758 to 1,042 s each on 16 vCPUs (AMD EPYC, Intel Xeon 6975P-C).", "HSE06+D3(BJ) single point of a cluster on its slab, with the search for lower states, in the DFT code, 2 runs (116 atoms): 2,507 to 3,785 s each on 32 vCPUs (AMD EPYC).", "r²SCAN+rVV10 single points of a cluster lifted off its slab, with the search for lower states, in the DFT code, 2 runs (4 atoms): 132 to 381 s each on 8 vCPUs (AMD EPYC 9755)."]}